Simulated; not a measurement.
{"film": "amorphous In–Ga–Zn oxide (In:Ga:Zn = 2:1:1)", "defect": "one added O", "series": "Added O atoms in amorphous In–Ga–Zn oxide (In:Ga:Zn = 2:1:1), from site to site", "method": "Plane-wave PAW DFT in our DFT code, at the one k-point (¼, ¼, ¼) and at the film's own fixed lattice. r²SCAN found the structures, with the middle of a smooth cutoff at 330 eV in the searches and then at 540 eV. HSE06, DD-PBE0 and HISS are single points at those structures, at 510 eV. DD-PBE0 has 1/ε∞ = 0.267 of exact exchange, by the film's calculated ε∞, and HISS is a double range-separated hybrid. An even number of electrons was relaxed without spin, and then tested for a lower magnetic state in r²SCAN, but in the hybrids only at a peroxide's saddles with a narrow gap. \"HSE06, relaxed\" is no single point, but has each structure converged again in HSE06. At each charge DFT relaxed starting structures about the site. Where a first round of those gave a form of the wanted sort, with an even number of electrons, a learned potential proposed more. The lowest form of that sort was taken, which needn't be the lowest in the cell. Where hops were searched, it then settled, step by step, into any lower minimum that it reaches with its charge kept, either over less than 0.2 eV or, if that minimum is no hop away, by a way no higher than its lowest hop. The film wasn't annealed about it. At −2 the added O is an oxide ion like the rest, and is taken to be the one that is left over when all O are matched to the perfect film's sites by the least movement. At 0 two O are bonded, as a peroxide. The first starts lay within about 3.5 Å of the chosen O, and were followed wherever they relaxed to. The charge −1, which has one hole within 4.2 Å of the added O, was searched from their forms. A single hole counts as trapped if two atoms have at least 0.45 of its spin in r²SCAN, by Hirshfeld's moments. r²SCAN tends to spread a hole, and to distort the film too little about it. It may find none where a hybrid would, and the hybrids' single points may bind one too weakly. That, or a missed form, would make the correlation energy U too low. So a hole was also relaxed in HSE06 directly, with the metals pushed back from one O near the defect, and the spin set there. It began from r²SCAN's lowest minimum, or from the form with no hole, and r²SCAN's starts may include its result. In \"HSE06, relaxed\", levels and comparisons between sites take the lower of the two forms, unless that hole went over 4.2 Å away. Where it's over 0.1 eV the lower, those comparisons leave out the other methods' values that involve this charge, as a film's means always do. They leave out those values in every method where HSE06's hole didn't stay at the defect, and r²SCAN's lies over 0.2 eV above one that spread or went elsewhere. A hop moves the defect by over 1.5 Å, or changes which anions are bonded to each other. It keeps its charge all the way, and in r²SCAN has a barrier back of at least 0.15 eV. Ways on which the charge leaves for a band weren't aimed at, and don't count. An oxide ion often moves by pushing on the next, so any O within 3 Å of it may make that move. But where the spare's own place moves no more than 1.5 Å, it's called a rearrangement, and isn't ranked among the ion's hops. A peroxide's paths were searched without spin, so a lower one on which its two holes part would be missed. A hop's barrier is r²SCAN's highest saddle over the start, with no zero-point energy or correction for images. Where it has several, those within 0.1 eV of that one were tested too, and some lower ones, as where its prefactor is large. So was every saddle at which a peroxide's bond is over 1.6 Å long, or shared with a third O, as the hybrids raise those. Its rate adds the waiting time over any of them that lengthens the wait by a quarter or more in some method. An untested one may still be the slowest. A rate is along that one way, and counts no time in any minimum but the start. A hop's end may fall further. A single hop may be undone, so these aren't the activation energies of diffusion. Climbing-image nudged elastic bands (NEBs) ran towards the likeliest neighbouring minima. A saddle was sought at each hump, and any that converged was relaxed down both sides, until saddles, or NEBs with no hump, joined the two ends, or a few rounds had run. The lowest hops found are given, with each sort of end in turn. Rates are from harmonic transition-state theory with quantum modes and no thermal expansion, times Skodje and Truhlar's tunnelling factor for a parabolic barrier. A prefactor is one saddle's rate divided by exp(−barrier/kT), so it includes the zero-point energy, which the barrier leaves out. Every method's rate has r²SCAN's prefactor, in which any other mode within 15 cm⁻¹ of zero counts as 15. The modes are the whole cell's, at the lower cutoff. Structures and charges are r²SCAN's. A way that was still unjoined after a few rounds of NEBs was dropped, unless those put it under every joined hop, in which case more were run. In, Ga and Zn count as bonded to O, F or N within 2.65, 2.35 and 2.5 Å, and to Cl within 0.35 more. Two anions are bonded within 2.1 Å, or 2.3 with Cl. A metal's count of O leaves out an added O₂. Its bond to O is broken or made if it passes that length by 0.15 Å on both sides.", "film's_making": "The film is modelled by 8 cubic, periodic and stoichiometric cells of 171 atoms, with no surface and no hydrogen of their own. A learned potential cooled each from a melt, at 10 K/ps from 1,900 to 700 K, at no pressure. r²SCAN relaxed the cells to zero pressure, though a cube keeps a shear stress of about 1 GPa, and aged them: it put a vacancy (neutral, and +2) or a proton at each O, or a hydride beside each metal atom, relaxed, undid that and relaxed again, and kept any form that was over 0.04 eV lower with no O–O or metal–metal bond. A wider search can still find lower ones. A sputtered or ALD film isn't made so, and its structure may differ.", "known_errors": "At 14 sites of seven such defects in two compositions, r²SCAN's search was repeated with about twice the starts and paths. Two, of F and Cl in an O's place, found lower starts and hadn't ended. Of the others' 14 lowest barriers, eight stayed within 0.05 eV, and six fell, by 3 to 23%, so a lower hop is often missed. Converged again in cells four times as large, in r²SCAN at the lower cutoff, 13 barriers moved by 0.06 eV (root mean square; 4% of their mean), and one of them by about 20%. Another, which moves 26 atoms, didn't converge there. At the same structures, 94 r²SCAN barriers, none of them O₂'s, differed in VASP by 0.05 eV (root mean square; 4% of their mean), and the oxide ion's by 9%. Against the RPA at the same structures, 131 barriers of F, Cl, N₂ and the oxide ion differed by 8% in r²SCAN, 4% in HSE06, 5% in DD-PBE0 and 14% in HISS (root mean squares, over their mean of 1.3 eV). But 31 of a peroxide were on average 5% under the RPA's in r²SCAN, and 28% over it in HSE06, 33% in DD-PBE0 and 55% in HISS. These defects' prefactors weren't tested, and nor was the harmonic approximation.", "lab_check": "We know of no measured barrier or rate that is surely this defect's, so these values are unchecked.", "cell": {"atoms": "In36 Ga18 Zn18 O99", "side_Å": 13.01, "film's_density_g/cm³": 6.1}, "site": "cell 2, site 107, an O that was chosen at random, apart from its cell's others", "charges": [{"charge": "−2", "start": {"it_is": "an oxide ion", "its_anions": [{"atom": "O", "its_metals_(and_how_many_O_each_has)": "Ga at 1.86 Å (4 O), Ga at 1.93 Å (5 O), In at 2.16 Å (6 O)", "Bader_charge_e": -1.32}]}, "other_charges'_lowest_forms,_with_electrons_at_the_conduction_edge": {"0": {"away_Å": 3.5, "over_this_start,_with_that_move_but_no_barrier_eV": {"r²SCAN": 1.3, "HSE06": 1.49, "DD-PBE0": 2.22, "HISS": 2.26, "HSE06, relaxed": 1.59}}, "−1": {"away_Å": 0.1, "over_this_start,_with_that_move_but_no_barrier_eV": {"r²SCAN": 1.12, "HSE06": 1.48, "DD-PBE0": 1.87, "HISS": 2.06, "HSE06, relaxed": 1.52}}}, "search": "22 relaxations at neighbouring places, 17 NEBs and 20 saddles, some of which may be the same", "hops": [{"hop": "the spare oxide ion moves on", "the_spare's_place_moves,_whichever_O_takes_it,_by_Å": 3.16, "saddles_on_the_way": 2, "film's_change": {"furthest_move": "O by 2.19 Å", "move_over_0.5_Å": "5 O, 1 Zn and 1 Ga", "bonds_broken": "2 In–O, 2 Ga–O and 2 Zn–O", "bonds_made": "2 In–O, 2 Ga–O and 2 Zn–O"}, "saddle": {"its_unstable_mode_moves_most": "O", "moving_O's_metals": "Ga at 1.97 Å (5 O), In at 2.05 Å (5 O), In at 2.09 Å (6 O)", "atoms_within_3.5_Å_of_the_moving_O_xyz": "O 0.00 0.00 0.00; Ga -0.53 1.80 0.60; In 1.24 -1.45 0.74; In -1.54 -0.80 -1.17; O -2.06 1.30 -0.53; O 0.15 1.28 2.22; O -0.37 -2.63 -0.38; O 2.37 0.35 -1.38; In 0.83 1.63 -2.15; O 0.66 2.83 -0.41; O -0.61 0.26 -2.86; In -0.93 -0.21 3.02; O 2.74 -0.20 1.60; O 2.27 -2.54 -0.71; O -3.06 -1.66 0.26", "imaginary_wavenumber_cm⁻¹": 98}, "end": {"it_is": "an oxide ion", "its_anions": [{"atom": "O", "its_metals_(and_how_many_O_each_has)": "In at 2.13 Å (6 O), Ga at 2.14 Å (5 O), In at 2.14 Å (5 O), In at 2.15 Å (6 O)", "Bader_charge_e": -1.3}]}, "end_over_the_start_eV": {"r²SCAN": 0.7, "HSE06": 0.54, "DD-PBE0": 0.51, "HISS": 0.34, "HSE06, relaxed": 0.53}, "barrier_eV": {"r²SCAN": 1.22, "HSE06": 1.04, "DD-PBE0": 1.02, "HISS": 0.86, "HSE06, relaxed": 1.04}, "barrier's_range_across_methods": {"eV": 0.36, "percent_of_their_mean": 35}, "zero-point_change_eV": 0.06, "other_saddles_that_slow_it": [{"over_r²SCAN's_highest_eV": {"r²SCAN": -0.07, "HSE06": 0.0, "DD-PBE0": 0.01, "HISS": 0.06}, "imaginary_wavenumber_cm⁻¹": 113, "zero-point_change_eV": 0.03, "prefactor_THz": {"100 °C": 2.4, "250 °C": 2.9, "400 °C": 3.1}}], "rates": {"100 °C": {"prefactor_THz": 1.0, "log10_of_the_rate_per_second": {"r²SCAN": -4.5, "HSE06": -2.2, "DD-PBE0": -2.0, "HISS": -0.1, "HSE06, relaxed": -2.1}, "range_in_decades": 4.4}, "250 °C": {"prefactor_THz": 1.4, "log10_of_the_rate_per_second": {"r²SCAN": 0.4, "HSE06": 2.0, "DD-PBE0": 2.1, "HISS": 3.5, "HSE06, relaxed": 2.0}, "range_in_decades": 3.1}, "400 °C": {"prefactor_THz": 1.7, "log10_of_the_rate_per_second": {"r²SCAN": 3.0, "HSE06": 4.2, "DD-PBE0": 4.4, "HISS": 5.4, "HSE06, relaxed": 4.3}, "range_in_decades": 2.4}}, "notes": ["Its rates count the other saddle given too, while the barrier and the prefactor beside them are those of r²SCAN's highest alone. A height over it is from single points at both saddles, as the search left them, with spin tested only at a narrow gap. Relaxed HSE06 takes HSE06's."]}, {"hop": "the spare oxide ion moves on", "the_spare's_place_moves,_whichever_O_takes_it,_by_Å": 4.95, "saddles_on_the_way": 3, "film's_change": {"furthest_move": "O by 2.68 Å", "move_over_0.5_Å": "6 O and 3 Ga", "bonds_broken": "4 In–O and 2 Ga–O", "bonds_made": "3 In–O, 2 Ga–O and 1 Zn–O"}, "saddle": {"its_unstable_mode_moves_most": "O", "moving_O's_metals": "Ga at 1.83 Å (5 O), Ga at 1.83 Å (4 O)", "atoms_within_3.5_Å_of_the_moving_O_xyz": "O 0.00 0.00 0.00; Ga 0.17 -1.66 0.75; Ga 1.38 1.20 0.01; O 1.36 -0.79 2.17; O 1.61 1.22 -1.81; O -1.76 0.40 2.15; O 0.59 2.58 0.99; O 1.62 -2.35 -0.38; O -1.20 -2.61 -0.25; In 0.14 0.83 2.82; In 2.03 -0.88 -2.01; In -2.78 1.45 0.72; O 3.10 0.98 0.81; O -1.92 2.70 -0.87", "imaginary_wavenumber_cm⁻¹": 94}, "end": {"it_is": "an oxide ion", "its_anions": [{"atom": "O", "its_metals_(and_how_many_O_each_has)": "Ga at 1.84 Å (4 O), Zn at 2.01 Å (4 O), In at 2.27 Å (6 O)", "Bader_charge_e": -1.3}]}, "end_over_the_start_eV": {"r²SCAN": 0.42, "HSE06": 0.46, "DD-PBE0": 0.48, "HISS": 0.56, "HSE06, relaxed": 0.47}, "barrier_eV": {"r²SCAN": 1.3, "HSE06": 1.39, "DD-PBE0": 1.41, "HISS": 1.53, "HSE06, relaxed": 1.41}, "barrier's_range_across_methods": {"eV": 0.24, "percent_of_their_mean": 17}, "zero-point_change_eV": -0.05, "rates": {"100 °C": {"prefactor_THz": 77.0, "log10_of_the_rate_per_second": {"r²SCAN": -3.6, "HSE06": -5.0, "DD-PBE0": -5.2, "HISS": -6.8, "HSE06, relaxed": -5.1}, "range_in_decades": 3.2}, "250 °C": {"prefactor_THz": 69.0, "log10_of_the_rate_per_second": {"r²SCAN": 1.3, "HSE06": 0.4, "DD-PBE0": 0.2, "HISS": -0.9, "HSE06, relaxed": 0.3}, "range_in_decades": 2.3}, "400 °C": {"prefactor_THz": 65.0, "log10_of_the_rate_per_second": {"r²SCAN": 4.1, "HSE06": 3.4, "DD-PBE0": 3.3, "HISS": 2.3, "HSE06, relaxed": 3.3}, "range_in_decades": 1.8}}}], "barriers_of_the_other_hops_that_were_found,_in_r²SCAN_at_the_lower_cutoff_eV": [1.43, 1.65, 2.22], "notes": ["r²SCAN's search also met a minimum 0.50 eV under the start, with the defect 5.1 Å away and 11 of the atoms moved by over 0.5 Å.", "In r²SCAN, another charge's lowest form lies under the top of every hop that was found, so it may sooner change its charge. Doing so in place may take more."]}, {"charge": "0", "start": {"it_is": "a peroxide ion", "bonds": ["O–O at 1.501 Å"], "its_anions": [{"atom": "O", "its_metals_(and_how_many_O_each_has)": "Ga at 2.05 Å (5 O), In at 2.49 Å (6 O), In at 2.60 Å (6 O)", "Bader_charge_e": -0.74}, {"atom": "O", "its_metals_(and_how_many_O_each_has)": "In at 2.15 Å (6 O), In at 2.21 Å (5 O)", "Bader_charge_e": -0.71}]}, "other_charges'_lowest_forms,_with_electrons_at_the_conduction_edge": {"−1": {"away_Å": 3.5, "over_this_start,_with_that_move_but_no_barrier_eV": {"r²SCAN": -0.17, "HSE06": -0.01, "DD-PBE0": -0.35, "HISS": -0.2, "HSE06, relaxed": -0.07}}, "−2": {"away_Å": 3.5, "over_this_start,_with_that_move_but_no_barrier_eV": {"r²SCAN": -1.3, "HSE06": -1.49, "DD-PBE0": -2.22, "HISS": -2.26, "HSE06, relaxed": -1.59}}}, "search": "36 relaxations at neighbouring places, 17 NEBs and 24 saddles, some of which may be the same", "hops": [{"hop": "the O–O bond passes to another pair of O", "saddles_on_the_way": 1, "film's_change": {"furthest_move": "O by 0.89 Å", "move_over_0.5_Å": "4 O and 1 In", "bonds_broken": "3 In–O and 2 Zn–O", "bonds_made": "1 Zn–O"}, "saddle": {"its_unstable_mode_moves_most": "O", "bonds": ["O–O at 1.912 Å", "O–O at 2.035 Å"], "its_anions": [{"atom": "O", "its_metals_(and_how_many_O_each_has)": "Ga at 1.83 Å (4 O), Ga at 1.89 Å (5 O)", "Bader_charge_e": -1.0}, {"atom": "O", "its_metals_(and_how_many_O_each_has)": "Ga at 2.03 Å (5 O), In at 2.59 Å (6 O)", "Bader_charge_e": -0.7}, {"atom": "O", "its_metals_(and_how_many_O_each_has)": "Zn at 2.06 Å (4 O), In at 2.07 Å (4 O), In at 2.09 Å (6 O)", "Bader_charge_e": -1.07}], "moving_O's_metals": "Ga at 2.03 Å (5 O), In at 2.59 Å (6 O)", "atoms_within_3.5_Å_of_the_moving_O_xyz": "O 0.00 0.00 0.00; O 0.71 1.75 0.26; Ga -1.14 1.68 -0.07; O -1.15 -1.68 0.01; In -0.97 -1.27 -2.04; In 2.43 -0.87 -1.05; In 0.45 -2.64 0.90; O -2.39 1.08 1.09; O -1.29 1.74 -1.92; Ga 2.04 1.45 1.49; O 1.03 -2.19 -1.96; O 2.33 -1.94 0.79; O 2.35 0.94 -2.31; O -0.54 -2.10 2.68; O 3.39 0.66 0.33", "imaginary_wavenumber_cm⁻¹": 294}, "end": {"it_is": "a peroxide ion", "bonds": ["O–O at 1.531 Å"], "its_anions": [{"atom": "O", "its_metals_(and_how_many_O_each_has)": "Ga at 1.88 Å (4 O), Ga at 1.95 Å (5 O)", "Bader_charge_e": -0.77}, {"atom": "O", "its_metals_(and_how_many_O_each_has)": "Ga at 2.13 Å (5 O), In at 2.43 Å (6 O)", "Bader_charge_e": -0.71}]}, "end_over_the_start_eV": {"r²SCAN": 0.6, "HSE06": 0.59, "DD-PBE0": 0.59, "HISS": 0.58, "HSE06, relaxed": 0.57}, "barrier_eV": {"r²SCAN": 0.99, "HSE06": 1.34, "DD-PBE0": 1.38, "HISS": 1.63, "HSE06, relaxed": 1.3}, "barrier's_range_across_methods": {"eV": 0.64, "percent_of_their_mean": 48}, "zero-point_change_eV": -0.04, "rates": {"100 °C": {"prefactor_THz": 150.0, "log10_of_the_rate_per_second": {"r²SCAN": 0.8, "HSE06": -3.9, "DD-PBE0": -4.5, "HISS": -7.8, "HSE06, relaxed": -3.4}, "range_in_decades": 8.6}, "250 °C": {"prefactor_THz": 130.0, "log10_of_the_rate_per_second": {"r²SCAN": 4.6, "HSE06": 1.2, "DD-PBE0": 0.8, "HISS": -1.6, "HSE06, relaxed": 1.6}, "range_in_decades": 6.1}, "400 °C": {"prefactor_THz": 120.0, "log10_of_the_rate_per_second": {"r²SCAN": 6.7, "HSE06": 4.1, "DD-PBE0": 3.7, "HISS": 1.9, "HSE06, relaxed": 4.3}, "range_in_decades": 4.8}}}], "barriers_of_the_other_hops_that_were_found,_in_r²SCAN_at_the_lower_cutoff_eV": [1.41, 1.54, 1.64, 1.74, 1.78, 1.92], "notes": ["In r²SCAN, HSE06, DD-PBE0, HISS and relaxed HSE06, another charge's lowest form lies under the top of every hop that was found, so it may sooner change its charge in a film that has free electrons. Doing so in place may take more."]}], "note_on_the_runs": "A run of rough relaxations has up to four, with the time of all and the steps of the longest.", "run_times": ["rough r²SCAN relaxations of a search, in our DFT code, 15 runs (172 atoms): 385 to 1,761 s each on 4 vCPUs (AMD EPYC, Intel Xeon).", "rough r²SCAN bands, with their saddles and descents, in our DFT code, 34 runs (172 atoms): 148 to 8,698 s each on 4 vCPUs (AMD EPYC, Intel Xeon).", "r²SCAN saddle search and single point, in our DFT code, 3 runs (172 atoms): 329 to 677 s each on 8 vCPUs (AMD EPYC, Intel Xeon).", "single points in HSE06, DD-PBE0, HISS, with the search for lower states, in our DFT code, 6 runs (172 atoms): 39 to 59 s each on one H100.", "HSE06 saddle search and single point, in our DFT code, 3 runs (172 atoms): 32 to 44 s each on one H100.", "r²SCAN relaxation and single point, in our DFT code, 3 runs (172 atoms): 325 to 385 s each on 8 vCPUs (Intel Xeon).", "HSE06 relaxation and single point, in our DFT code, 3 runs (172 atoms): 25 to 37 s each on one H100.", "the whole cell's rough r²SCAN force constants, by finite differences, in our DFT code, 6 runs (172 atoms): 180 to 221 s each on one H100.", "single points in r²SCAN, HSE06, DD-PBE0, HISS, with the search for lower states, in our DFT code, 2 runs (172 atoms): 45 to 49 s each on one H100."]}